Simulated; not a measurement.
{"material": "amorphous Si₈₅Sc₁₅ oxide", "family": "silicate, aluminate and oxynitride glasses", "design": {"Al": 0, "Mg": 0, "Sr": 0, "La": 0, "Y": 0, "Sc": 15, "Ta": 0, "Ti": 0, "nitrogen": 0}, "nominal_atomic_percent": {"Si": 29.06, "Sc": 5.13, "O": 65.81}, "method": "One small cell of this glass, which a learned potential quenched from the melt. r²SCAN in the DFT code relaxed the atoms without spin, in a cell whose volume the potential had set, and HSE06 was run on the result. A gap lies between a cell's highest filled and lowest empty levels at Γ, so tail and defect states count. The formation energy is from the elements' crystals and O₂ and N₂ molecules, with no correction. The quench is many orders of magnitude faster than any real melt's, and the glass has no hydrogen or pores, so a deposited film may be denser or lighter. This composition may crystallise or unmix when it is really melted.", "check_against_measurements": "None of these values has been checked against measurements.", "atoms_in_the_cell": {"O": 52, "Sc": 4, "Si": 23}, "shows_crystalline_order": false, "formation_energy_ev_per_atom": -2.989, "r2scan_gap_ev": 4.051, "hse06_gap_ev": 5.405, "relaxation": {"converged": true, "steps": 6, "energy_change_ev": -0.129, "largest_force_left_ev_per_angstrom": 0.05}, "structure_from_the_learned_potential": {"cubic_cell_side_angstrom": 10.576, "positions_angstrom": {"O": [[8.638, 4.41, 6.085], [10.503, 9.853, 7.282], [0.732, 7.613, 8.45], [5.281, 5.841, 10.006], [3.007, 1.596, 9.199], [4.99, 6.963, 3.467], [2.645, 3.849, 6.455], [9.986, 7.042, 0.379], [2.558, 6.452, 6.941], [3.092, 8.454, 2.677], [2.811, 6.574, 9.703], [1.579, 2.68, 2.325], [6.071, 1.948, 3.841], [0.726, 2.803, 10.174], [8.812, 9.234, 1.442], [3.586, 5.848, 1.602], [1.647, 10.477, 3.14], [7.73, 7.587, 3.302], [1.823, 9.866, 9.161], [0.538, 0.636, 5.214], [3.339, 4.005, 10.362], [4.653, 4.183, 3.315], [5.287, 8.796, 1.435], [6.331, 0.312, 5.923], [4.451, 9.865, 9.569], [7.505, 10.275, 3.536], [8.781, 1.936, 10.215], [2.834, 5.684, 4.355], [0.437, 1.918, 7.527], [9.236, 4.595, 10.003], [3.351, 0.035, 1.157], [7.73, 6.734, 9.598], [7.143, 2.557, 7.411], [5.062, 9.787, 3.894], [7.136, 0.057, 8.317], [6.142, 0.497, 0.546], [8.814, 0.921, 6.311], [10.251, 3.338, 4.216], [7.122, 4.635, 3.435], [6.707, 5.095, 7.85], [8.023, 5.819, 1.443], [5.838, 7.616, 8.015], [1.002, 9.006, 1.134], [10.01, 1.157, 2.856], [9.358, 5.765, 3.883], [0.577, 5.336, 5.658], [3.74, 10.32, 7.268], [1.083, 4.971, 8.54], [6.041, 3.931, 5.6], [9.717, 3.417, 1.634], [9.876, 9.422, 9.764], [9.882, 9.259, 3.79]], "Sc": [[1.785, 3.176, 8.186], [2.438, 2.441, 0.547], [7.926, 0.259, 10.276], [5.478, 9.465, 7.644]], "Si": [[2.257, 9.61, 1.968], [3.174, 0.064, 8.726], [6.332, 6.326, 8.847], [5.988, 3.613, 4.018], [9.849, 4.691, 5.004], [7.181, 4.049, 6.743], [8.004, 5.951, 3.032], [8.758, 6.005, 0.033], [0.036, 2.692, 2.768], [0.192, 0.066, 3.774], [6.205, 0.35, 4.248], [2.21, 5.264, 5.832], [8.434, 9.038, 3.071], [10.111, 8.616, 0.608], [3.97, 5.666, 3.186], [9.766, 3.165, 0.015], [7.393, 1.028, 7.017], [10.404, 0.77, 6.634], [3.767, 5.553, 10.566], [4.695, 8.479, 2.942], [0.487, 9.176, 8.6], [4.868, 10.121, 0.573], [1.804, 6.382, 8.41]]}}, "structure_relaxed_by_dft": {"cubic_cell_side_angstrom": 10.576, "positions_angstrom": {"O": [[8.62, 4.418, 6.07], [10.479, 9.852, 7.287], [0.714, 7.599, 8.448], [5.267, 5.833, 10.006], [3.022, 1.592, 9.224], [4.981, 6.96, 3.502], [2.642, 3.867, 6.45], [9.973, 7.024, 0.384], [2.558, 6.467, 6.942], [3.084, 8.43, 2.705], [2.818, 6.602, 9.689], [1.556, 2.716, 2.308], [6.078, 1.954, 3.822], [0.704, 2.796, 10.189], [8.813, 9.235, 1.422], [3.589, 5.856, 1.61], [1.659, 10.482, 3.131], [7.748, 7.597, 3.291], [1.826, 9.862, 9.129], [0.571, 0.618, 5.224], [3.304, 4.04, 10.341], [4.646, 4.188, 3.317], [5.283, 8.749, 1.444], [6.362, 0.319, 5.9], [4.455, 9.837, 9.566], [7.518, 10.282, 3.511], [8.79, 1.915, 10.223], [2.824, 5.69, 4.355], [0.46, 1.913, 7.518], [9.211, 4.578, 10.001], [3.362, 10.548, 1.161], [7.717, 6.73, 9.607], [7.157, 2.569, 7.407], [5.079, 9.786, 3.88], [7.147, 0.073, 8.294], [6.163, 0.429, 0.552], [8.837, 0.939, 6.296], [10.254, 3.346, 4.23], [7.122, 4.647, 3.462], [6.688, 5.117, 7.837], [8.006, 5.808, 1.447], [5.828, 7.636, 8.05], [1.003, 8.98, 1.139], [10.016, 1.17, 2.88], [9.371, 5.773, 3.879], [0.569, 5.344, 5.678], [3.762, 10.333, 7.283], [1.107, 4.959, 8.538], [6.012, 3.924, 5.608], [9.676, 3.414, 1.647], [9.884, 9.42, 9.767], [9.891, 9.269, 3.774]], "Sc": [[1.834, 3.179, 8.152], [2.411, 2.492, 0.545], [7.938, 0.26, 10.254], [5.48, 9.474, 7.646]], "Si": [[2.255, 9.588, 1.979], [3.177, 0.075, 8.739], [6.315, 6.328, 8.858], [5.98, 3.628, 4.028], [9.848, 4.702, 5.011], [7.173, 4.06, 6.736], [8.016, 5.944, 3.037], [8.741, 5.99, 0.034], [0.02, 2.712, 2.78], [0.204, 0.074, 3.783], [6.219, 0.359, 4.23], [2.202, 5.282, 5.841], [8.45, 9.042, 3.058], [10.112, 8.6, 0.596], [3.95, 5.667, 3.192], [9.761, 3.166, 0.036], [7.418, 1.045, 6.999], [10.422, 0.772, 6.639], [3.744, 5.573, 10.563], [4.687, 8.46, 2.949], [0.486, 9.165, 8.586], [4.873, 10.066, 0.566], [1.805, 6.373, 8.408]]}}, "run_times": ["a learned potential's quench at 7 K/ps in LAMMPS, 4 melts to a run, 4 runs (398 to 400 atoms): 3,362 to 3,543 s each on 4 vCPUs (AMD EPYC).", "a learned potential's quench of 6 small cells in LAMMPS (79 atoms): 186 s on 4 vCPUs (AMD EPYC).", "r²SCAN relaxation, 6 runs (79 atoms): 48 to 94 s each on 16 vCPUs (Intel Xeon).", "r²SCAN single point, 6 runs (79 atoms): 8 to 13 s each on 16 vCPUs (Intel Xeon).", "HSE06 single point, 6 runs (79 atoms): 23 to 32 s each on 16 vCPUs (Intel Xeon)."]}